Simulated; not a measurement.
{"series": "Adsorption of MoO2Cl2 on hydroxylated HfO₂, beyond DFT", "what_changes": "its form and face", "about": "These values are gathered from the members' own records, and the series may have further members that aren't given here. A pair of members is compared in the methods that have both. The methods disagree on it if two put it in opposite orders, each by more than any stated margin, and it's otherwise too close to tell if one is within that margin. Signs are counted likewise. A percentage is null where the mean size is within the margin. Agreement between methods doesn't show that they're right.", "quantities": [{"quantity": "adsorption energy, in eV", "methods_and_checks": ["Plane-wave PAW DFT, with one adsorbate in a periodic slab's cell. A learned potential proposed the poses, r²SCAN+rVV10 relaxed the best, and the other functionals took its lowest structure, which they relaxed again on metals and left as it was elsewhere, so another form may be lower in them. Each value is for the lowest structure found in which the adsorbate stays whole, counted from the clean slab and the free adsorbate, and is negative for binding. A member that reacted in every start, or in effect in its lowest structure, is missing. Reactions weren't searched for and no barrier was calculated, so a member with no remark on a lower product may be only metastable too. Members can also differ in their cell, as each one's coverage shows, and unlike surfaces in their slab's thickness and in how fully they're ended. The methods beyond DFT are single points on r²SCAN+rVV10's structures. The RPA takes the whole slab and PBEsol's orbitals, and rSE adds renormalised single excitations. A CCSD(T)-corrected value is RPA+rSE's on the slab, or failing that r²SCAN+rVV10's, plus CCSD(T)'s difference from it on a capped cluster."], "members": [{"member": "hydroxylated monoclinic HfO₂(-111), with 2.3 terminal OH and 2.3 bridging OH per nm²", "note": "0.8 per nm²; O bonded to the surface's Hf at 2.17 Å; in r²SCAN+rVV10 its class is unchecked against measurements; in RPA+rSE its class is unchecked against measurements", "RPA+rSE": -2.51, "RPA": -2.16, "r²SCAN+rVV10": -2.41, "rev-vdW-DF2": -1.9, "RPBE-D3": -1.52, "HSE06-D3": -2.44, "ωB97M-V": -2.41}, {"member": "hydroxylated monoclinic HfO₂(001), with 7.6 bridging OH per nm²", "note": "0.9 per nm²; Mo bonded to the surface's O at 1.92 Å, hydrogen-bonded; in r²SCAN+rVV10 its class is unchecked against measurements; in RPA+rSE its class is unchecked against measurements", "RPA+rSE": -2.24, "RPA": -1.81, "r²SCAN+rVV10": -2.1, "rev-vdW-DF2": -1.67, "RPBE-D3": -1.43, "HSE06-D3": -2.22, "ωB97M-V": -2.11}, {"member": "amorphous HfO₂ with 6.7 OH per nm²", "note": "0.8 per nm²; O bonded to the surface's Hf at 2.21 Å, hydrogen-bonded, reaching below the outermost atoms; in r²SCAN+rVV10 its class is unchecked against measurements; in RPA+rSE its class is unchecked against measurements", "RPA+rSE": -2.16, "RPA": -1.6, "r²SCAN+rVV10": -1.93, "rev-vdW-DF2": -1.51, "RPBE-D3": -1.18, "HSE06-D3": -1.88, "ωB97M-V": -1.87}], "agreement": {"margin": 0.05, "all methods": {"on_each_member's_sign": {"agree": 3, "disagree": 0}, "on_each_pair's_order": {"agree": 3, "disagree": 0}}, "RPA against RPA+rSE": {"on_each_member's_sign": {"agree": 3, "disagree": 0}, "on_each_pair's_order": {"agree": 3, "disagree": 0}, "mean_difference": 0.447, "mean_absolute_difference_as_percent_of_the_mean_size": 19.4, "mean_absolute_difference_in_changes_between_members_as_percent_of_their_mean_size": 60.0}, "r²SCAN+rVV10 against RPA+rSE": {"on_each_member's_sign": {"agree": 3, "disagree": 0}, "on_each_pair's_order": {"agree": 3, "disagree": 0}, "mean_difference": 0.157, "mean_absolute_difference_as_percent_of_the_mean_size": 6.8, "mean_absolute_difference_in_changes_between_members_as_percent_of_their_mean_size": 37.1}, "rev-vdW-DF2 against RPA+rSE": {"on_each_member's_sign": {"agree": 3, "disagree": 0}, "on_each_pair's_order": {"agree": 3, "disagree": 0}, "mean_difference": 0.61, "mean_absolute_difference_as_percent_of_the_mean_size": 26.5, "mean_absolute_difference_in_changes_between_members_as_percent_of_their_mean_size": 22.9}, "RPBE-D3 against RPA+rSE": {"on_each_member's_sign": {"agree": 3, "disagree": 0}, "on_each_pair's_order": {"agree": 3, "disagree": 0}, "mean_difference": 0.927, "mean_absolute_difference_as_percent_of_the_mean_size": 40.2, "mean_absolute_difference_in_changes_between_members_as_percent_of_their_mean_size": 51.4}, "HSE06-D3 against RPA+rSE": {"on_each_member's_sign": {"agree": 3, "disagree": 0}, "on_each_pair's_order": {"agree": 3, "disagree": 0}, "mean_difference": 0.123, "mean_absolute_difference_as_percent_of_the_mean_size": 5.4, "mean_absolute_difference_in_changes_between_members_as_percent_of_their_mean_size": 74.3}, "ωB97M-V against RPA+rSE": {"on_each_member's_sign": {"agree": 3, "disagree": 0}, "on_each_pair's_order": {"agree": 3, "disagree": 0}, "mean_difference": 0.173, "mean_absolute_difference_as_percent_of_the_mean_size": 7.5, "mean_absolute_difference_in_changes_between_members_as_percent_of_their_mean_size": 54.3}}}]}